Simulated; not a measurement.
{"property": "ideal shear strength", "host": "MoSi2", "host_structure": "C11b", "load": "shear on (0 0 1) along [1 0 0]", "series": ["Ideal strengths of C11b MoSi2", "The ideal strength of C11b crystals in shear on (0 0 1) along [1 0 0]"], "definition": "The crystal's (0 0 1) planes, whose normal is z, are sheared evenly towards [1 0 0], which is x, with its atoms and the other five stresses relaxed. The ideal strength is the first peak of the true stress against the engineering strain, along a path that keeps the cell's periodicity and the symmetry that the load leaves. It is an upper bound for a crystal with no defects, and real ones usually fail far below it.", "method": "r²SCAN, PBEsol and RPBE each relaxed the crystal and followed its own path, in VASP 6.6.1 (a patched build), in a cell of 3 atoms with 4,000 k-points and Methfessel–Paxton smearing of 0.2 eV. All values are from plane waves to 600 eV and the PAW datasets Mo_sv_GW and Si. Stresses were corrected for the basis's Pulay stress. An optimiser of ours relaxed whatever the load's symmetry leaves free, until what was left should change the stress by about 1% or 0.02 GPa, though a point, even the peak, can be some 6% high where the crystal is about to give way. The highest point was then nudged, within that symmetry, and relaxed again more tightly. A fall of under 2% or 0.12 GPa isn't counted as a peak. The peak is the highest calculated point, so its strain can be off by half a step, and its stress can be about 2% low. The runs had no spin, and at the highest stress a start from parallel moments found no lower state. r²SCAN's path was tested near its highest stress, and further back if it was unstable there. The test took the phonons by finite displacements (Phonopy), at the 8 wavevectors of a supercell of 24 atoms with 240 k-points, and long waves in every direction from the elastic constants under that stress. It misses instabilities at other wavevectors, and any that has healed by that strain. Wavevectors are in the conventional cell's reciprocal vectors. There is no spin–orbit coupling, zero-point motion or temperature.", "known_errors": "On the cases calculated so far, the main method missed its check against published measurements, most of them taken from abstracts or at second hand: a crystal's lowest limit in shear differed from the stress at an indenter's first pop-in by 38% (1.9 GPa) at the median of 22 crystals, and was the higher in 12, and the order was right in 83% of the pairs whose measurements differ by over 30%. In a sample of cases, a finer k-mesh with less smearing moved most peaks by under 1%, but several metals' by up to 7%. Where a curve pauses, the mesh can also decide whether that pause counts as the first peak, and so change the value severalfold. Single points in a second code, our DFT code, on the same structures gave most peak stresses within 2%, and all over 1 GPa within 6%. A metal's first slope is less certain than its peak. ", "peak_stress_GPa": {"r2SCAN": 37.0, "PBEsol": 36.4, "RPBE": 33.0}, "agreement": "The methods span 4 GPa, or 11% of their mean size.", "strain_at_the_peak_percent": {"r2SCAN": 23.9, "PBEsol": 24.5, "RPBE": 23.4}, "how_the_path_ends": {"r2SCAN, PBEsol and RPBE": "The stress passes through a smooth peak."}, "earlier_instability": "In r²SCAN no tested phonon or long wave is clearly unstable at a strain of 21.0%, where the stress is 98% of its highest.", "peak_stress_over_modulus_under_this_load_r2SCAN": 0.174, "unstrained_crystal": {"space_group": "I4/mmm (139)", "conventional_cell_to_which_the_indices_refer": {"r2SCAN": {"a_ang": 3.202, "c_ang": 7.817}, "PBEsol": {"a_ang": 3.192, "c_ang": 7.824}, "RPBE": {"a_ang": 3.23, "c_ang": 7.899}}, "modulus_under_this_load_from_the_elastic_constants_r2SCAN_GPa": 213, "the_same_from_a_parabola_through_the_path's_first_three_points_r2SCAN_GPa": 213, "structure_r2SCAN": {"cell_ang": [[-1.601, 1.601, 3.909], [1.601, -1.601, 3.909], [1.601, 1.601, -3.909]], "atoms_ang": ["Mo 0.000 0.000 0.000", "Si 0.000 0.000 2.621", "Si 0.000 0.000 5.196"]}}, "path_r2SCAN": {"columns": ["strain_percent", "stress_GPa", "energy_meV_per_atom", "volume_change_percent", "strain_along_z_percent", "the_Si–Si_bond_that_stretches_most_ang"], "rows": ["0.0 | 0.0 | 0.0 | 0.0 | 0.0 | 2.628", "1.4 | 2.98 | 1.7 | 0.0 | 0.0 | 2.642", "3.5 | 7.44 | 10.9 | 0.1 | 0.0 | 2.665", "7.0 | 14.7 | 43.3 | 0.3 | 0.1 | 2.705", "10.5 | 21.3 | 96.2 | 0.8 | 0.4 | 2.749", "14.0 | 27.2 | 167.8 | 1.4 | 0.8 | 2.795", "17.5 | 32.3 | 256.4 | 2.2 | 1.3 | 2.847", "21.0 | 36.3 | 359.2 | 3.2 | 2.0 | 2.909", "23.2 | 37.0 | 425.9 | 3.9 | 2.7 | 2.995", "23.9 | 37.0 | 449.8 | 4.3 | 3.0 | 3.024", "24.5 | 36.8 | 468.2 | 4.6 | 3.4 | 3.056", "25.4 | 36.1 | 495.9 | 5.0 | 3.8 | 3.104", "26.2 | 34.7 | 522.0 | 5.6 | 4.6 | 3.171", "28.0 | 30.4 | 570.4 | 7.0 | 6.6 | 3.318"]}, "tests_of_stability_r2SCAN": {"columns": ["strain_percent", "lowest_phonon", "stiffness_of_the_softest_long_wave_GPa"], "rows": ["21.0 | 0.73 THz at q = (0, 0, 1) | 79.1"]}, "path_PBEsol_strain_percent_and_stress_GPa": "0.0 0.0; 1.4 2.88; 3.5 7.2; 7.0 14.1; 10.5 20.4; 14.0 26.1; 17.5 31.2; 21.0 35.1; 24.5 36.4; 26.2 35.4; 28.0 31.7", "path_RPBE_strain_percent_and_stress_GPa": "0.0 0.0; 1.4 2.67; 3.5 6.65; 7.0 13.0; 10.5 18.8; 14.0 24.0; 17.5 28.6; 21.0 32.1; 23.4 33.0; 24.5 33.0; 25.4 32.5; 26.2 31.5; 28.0 27.9", "at_the_highest_stress_r2SCAN": {"space_group": "C2/m (12)", "stresses_xx_yy_zz_yz_xz_xy_GPa_tension_positive": [-0.01, 0.01, 0.0, 0.0, 37.0, 0.0], "bonds_in_the_cell_with_their_lengths_unstrained_and_here_ang": ["2 Si–Si: 2.63 to 3.02", "2 Mo–Si: 2.62 to 2.83", "4 Mo–Si: 2.60 to 2.75", "1 Si–Si: 2.58 to 2.62", "4 Mo–Si: 2.60 to 2.49", "2 Si–Si: 2.63 to 2.43"], "structure": {"cell_ang": [[-0.655, 1.632, 4.027], [2.524, -1.632, 4.027], [0.655, 1.632, -4.027]], "atoms_ang": ["Mo 0.000 0.000 0.000", "Si 0.720 0.000 2.736", "Si 1.149 0.000 5.319"]}}, "run_times": ["r²SCAN relaxation of the crystal, in VASP (3 atoms): 440 s on 16 vCPUs (AMD EPYC).", "r²SCAN relaxations along the path, in VASP, 4 runs (3 atoms): 822 to 1,418 s each on 16 vCPUs (AMD EPYC).", "r²SCAN single point at the peak, and a trial of moments, in VASP (3 atoms): 630 s on 16 vCPUs (AMD EPYC).", "r²SCAN phonons and stiffness of the unstrained crystal, in VASP (24 atoms): 1,636 s on 32 vCPUs (AMD EPYC).", "r²SCAN phonons and stiffness of the strained crystal, in VASP (24 atoms): 4,755 s on 32 vCPUs (AMD EPYC).", "PBEsol relaxation of the crystal, in VASP (3 atoms): 74 s on 16 vCPUs (AMD EPYC).", "PBEsol relaxations along the path, in VASP (3 atoms): 966 s on 16 vCPUs (Intel Xeon).", "RPBE relaxation of the crystal, in VASP (3 atoms): 117 s on 16 vCPUs (AMD EPYC).", "RPBE relaxations along the path, in VASP (3 atoms): 847 s on 16 vCPUs (AMD EPYC)."]}